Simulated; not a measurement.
{"series": "Adsorption of the hydrides of C, N, O and F on α-cristobalite SiO₂(101) with 4.9 OCH₃ per nm², beyond DFT", "what_changes": "the element", "about": "These values are gathered from the members' own records, and the series may have further members that aren't given here. A pair of members is compared in the methods that have both. The methods disagree on it if two put it in opposite orders, each by more than any stated margin, and it's otherwise too close to tell if one is within that margin. Signs are counted likewise. A percentage is null where the mean size is within the margin. Agreement between methods doesn't show that they're right.", "quantities": [{"quantity": "adsorption energy, in eV", "methods_and_checks": ["Plane-wave PAW DFT, with one adsorbate in a periodic slab's cell. A learned potential proposed the poses, r²SCAN+rVV10 relaxed the best, and the other functionals took its lowest structure, which they relaxed again on metals and left as it was elsewhere, so another form may be lower in them. Each value is for the lowest structure found in which the adsorbate stays whole, counted from the clean slab and the free adsorbate, and is negative for binding. A member that reacted in every start, or in effect in its lowest structure, is missing. Reactions weren't searched for and no barrier was calculated, so a member with no remark on a lower product may be only metastable too. Members can also differ in their cell, as each one's coverage shows, and unlike surfaces in their slab's thickness and in how fully they're ended. The methods beyond DFT are single points on r²SCAN+rVV10's structures. The RPA takes the whole slab and PBEsol's orbitals, and rSE adds renormalised single excitations. A CCSD(T)-corrected value is RPA+rSE's on the slab, or failing that r²SCAN+rVV10's, plus CCSD(T)'s difference from it on a capped cluster."], "members": [{"member": "NH3", "note": "0.6 per nm²; hydrogen-bonded; the search also met a lower product of a reaction, at -0.89 eV in r²SCAN+rVV10; in r²SCAN+rVV10 its class is unchecked against measurements; its own record has a doubt; in CCSD(T) its class is unchecked against measurements", "CCSD(T)-corrected": -0.28, "RPA+rSE": -0.29, "RPA": -0.19, "r²SCAN+rVV10": -0.29, "rev-vdW-DF2": -0.25, "RPBE-D3": -0.27, "HSE06-D3": -0.29, "ωB97M-V": -0.28}, {"member": "H2O", "note": "0.6 per nm²; hydrogen-bonded; the search also met a lower product of a reaction, at -0.69 eV in r²SCAN+rVV10; in r²SCAN+rVV10 its class is unchecked against measurements; in CCSD(T) its class is unchecked against measurements", "CCSD(T)-corrected": -0.44, "RPA+rSE": -0.47, "RPA": -0.35, "r²SCAN+rVV10": -0.48, "rev-vdW-DF2": -0.38, "RPBE-D3": -0.38, "HSE06-D3": -0.4, "ωB97M-V": -0.44}, {"member": "HF", "note": "0.6 per nm²; hydrogen-bonded; in r²SCAN+rVV10 its class is unchecked against measurements; in CCSD(T) its class is unchecked against measurements", "CCSD(T)-corrected": -0.5, "RPA+rSE": -0.54, "RPA": -0.43, "r²SCAN+rVV10": -0.56, "rev-vdW-DF2": -0.48, "RPBE-D3": -0.44, "HSE06-D3": -0.48, "ωB97M-V": -0.5}], "agreement": {"margin": 0.05, "all methods": {"on_each_member's_sign": {"agree": 3, "disagree": 0}, "on_each_pair's_order": {"agree": 3, "disagree": 0}}, "RPA+rSE against CCSD(T)-corrected": {"on_each_member's_sign": {"agree": 3, "disagree": 0}, "on_each_pair's_order": {"agree": 3, "disagree": 0}, "mean_difference": -0.0267, "mean_absolute_difference_as_percent_of_the_mean_size": 6.6, "mean_absolute_difference_in_changes_between_members_as_percent_of_their_mean_size": 13.6}, "RPA against CCSD(T)-corrected": {"on_each_member's_sign": {"agree": 3, "disagree": 0}, "on_each_pair's_order": {"agree": 3, "disagree": 0}, "mean_difference": 0.0833, "mean_absolute_difference_as_percent_of_the_mean_size": 20.5, "mean_absolute_difference_in_changes_between_members_as_percent_of_their_mean_size": 9.1}, "r²SCAN+rVV10 against CCSD(T)-corrected": {"on_each_member's_sign": {"agree": 3, "disagree": 0}, "on_each_pair's_order": {"agree": 3, "disagree": 0}, "mean_difference": -0.0367, "mean_absolute_difference_as_percent_of_the_mean_size": 9.0, "mean_absolute_difference_in_changes_between_members_as_percent_of_their_mean_size": 22.7}, "rev-vdW-DF2 against CCSD(T)-corrected": {"on_each_member's_sign": {"agree": 3, "disagree": 0}, "on_each_pair's_order": {"agree": 3, "disagree": 0}, "mean_difference": 0.0367, "mean_absolute_difference_as_percent_of_the_mean_size": 9.0, "mean_absolute_difference_in_changes_between_members_as_percent_of_their_mean_size": 18.2}, "RPBE-D3 against CCSD(T)-corrected": {"on_each_member's_sign": {"agree": 3, "disagree": 0}, "on_each_pair's_order": {"agree": 3, "disagree": 0}, "mean_difference": 0.0433, "mean_absolute_difference_as_percent_of_the_mean_size": 10.7, "mean_absolute_difference_in_changes_between_members_as_percent_of_their_mean_size": 22.7}, "HSE06-D3 against CCSD(T)-corrected": {"on_each_member's_sign": {"agree": 3, "disagree": 0}, "on_each_pair's_order": {"agree": 3, "disagree": 0}, "mean_difference": 0.0167, "mean_absolute_difference_as_percent_of_the_mean_size": 5.7, "mean_absolute_difference_in_changes_between_members_as_percent_of_their_mean_size": 22.7}, "ωB97M-V against CCSD(T)-corrected": {"on_each_member's_sign": {"agree": 3, "disagree": 0}, "on_each_pair's_order": {"agree": 3, "disagree": 0}, "mean_difference": 0.0, "mean_absolute_difference_as_percent_of_the_mean_size": 0.0, "mean_absolute_difference_in_changes_between_members_as_percent_of_their_mean_size": 0.0}}}]}